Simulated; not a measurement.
{"property": "nucleation of a metal on a surface: a small cluster, flat against heaped", "metal": "Mg", "atoms": 5, "substrate": "bare GaAs(110)", "series": ["Mg clusters on bare GaAs(110), by the number of atoms", "Clusters of 5 atoms on bare GaAs(110), by the metal", "Clusters of 5 Mg atoms, by the substrate"], "slab": "The slab was cut from the bulk crystal, with 5 atomic layers and a bare, relaxed back. The lowest 2 are held. Its cell has 60 atoms.", "method": "Plane-wave PAW DFT, with a dipole correction, a 2×2 k-mesh shifted off Γ and 0.03 eV of Gaussian smearing, from which the energies are extrapolated to none. r²SCAN+rVV10 (cutoff 450 eV) chose the structures. PBEsol (420 eV) and rev-vdW-DF2 (420 eV) relaxed those again wherever they give a value, with no wider search. All are on r²SCAN+rVV10's lattice. In the DFT code each final energy had a search for lower electronic states with collinear spins, which doesn't try every magnetic order. There is no spin–orbit, zero-point or thermal term, and no vibrations were calculated. The free atom is in each method's lowest state, which needn't be the real atom's.", "search": "The learned potentials PET-MAD-S v1.6.0 and PET-OMat-S v1.0.0 (with D3) and a third one relaxed 470 random, grown and altered starts, and any that split or came within 4.3 Å of its periodic image was dropped. r²SCAN+rVV10 at 450 eV on a 1×1 k-mesh shifted off Γ began to relax 20 of their low structures, and went on with 5, of which 2 had the full settings. A potential also chose some of the relaxations' steps, but every structure here ends on DFT's own forces (at most 0.06 eV/Å, or 0.08 in the other relaxed methods).", "definitions": "A cluster is heaped if an atom sits on top of others, or stands over 1.2 Å above one and clearly further from the slab, so an upright one counts. Any other is called flat, and can be tilted, puckered or even three-dimensional. Either may be a saddle. One under which a bond of the slab has parted counts apart, as reacted. Reactions, alloying and defects weren't searched for. But for their difference, the energies are of the lower of flat and heaped, and a positive binding is a gain.", "known_errors": "This method missed our own marks against measurements. In r²SCAN+rVV10, dimers' binding on metals had a median error of 47% (0.09 eV; always guessing the measured median gives 34%), too strong in 6 of 14, with the right sign in 10 of 11 changes over 0.1 eV. Lone atoms' binding, nearly all on metals, had a median error of 26% (0.53 eV; always guessing the measured median gives 15%), too strong in 21 of 26, with the right sign in 48 of 62 changes over 0.1 eV. Whether the flat cluster of six is the lower gave the observed wetting in 50 of 59 pairs, and wrongly said 'wets' in 9 and 'does not wet' in 0, while guessing that metals alone are wetted gets 50. No nitride, silica or passivated face was among these. A search of twice the effort from another seed, on 25 random pairs of this sort, ended over 0.1 eV lower for 8 of 129 structures and as much higher for 1 (by at most 1.2 eV, or 11% of that one's binding against free atoms). It found 6 forms that the first hadn't, and missed 3. With a denser mesh (and a metal one layer thicker) or a wider sheet, the binding per atom of 12 clusters of four against free atoms moved by at most 0.09 eV (2%). Heaped less flat moved by at most 0.11 eV (10% of its mean size), but for one case whose new search missed the lowest heap, by 2.0 eV.", "doubts": ["Some of these results are doubtful; see the notes after them."], "note": "Its flat form's atoms differ in height by 1.3 Å, so that form isn't a level layer.", "energies_eV": {"heaped less flat, for the whole cluster (positive if flat is lower)": {"r²SCAN+rVV10": 1.47}, "binding per atom, against lone adatoms": {"r²SCAN+rVV10": 0.1, "PBEsol": 0.07, "rev-vdW-DF2": 0.04}, "binding of the last atom, against a lone adatom": {"r²SCAN+rVV10": 0.59, "PBEsol": 0.49, "rev-vdW-DF2": 0.42}, "energy per atom over the bulk metal": {"r²SCAN+rVV10": 0.09, "PBEsol": 0.12, "rev-vdW-DF2": 0.04}, "binding per atom, against free atoms": {"r²SCAN+rVV10": 1.73, "PBEsol": 1.6, "rev-vdW-DF2": 1.33}, "binding against two clusters, of 3 and 2 atoms": {"r²SCAN+rVV10": 0.8, "PBEsol": 0.59, "rev-vdW-DF2": 0.54}}, "agreement_on_the_sign": {"binding per atom, against lone adatoms": "too close to tell, as a value is within 0.04 eV of zero"}, "changes_of_form": ["In PBEsol the heaped cluster fell apart.", "In rev-vdW-DF2 the heaped cluster became flat."], "structures_in_r²SCAN+rVV10": {"surface_cell_ang": [[11.98, 0.0], [0.0, 11.3]], "flat": {"shape": "three-dimensional", "raised_atoms": 0, "distances_between_neighbours_ang": [3.27, 3.28, 3.39, 3.66, 3.66, 3.75], "each_atom's_nearest_in_the_slab_ang": ["Ga 2.68, As 2.74, As 2.82", "Ga 2.65, As 2.65, As 2.68", "Ga 2.65, As 2.65, As 2.68", "Ga 2.69, As 2.74, As 2.82", "As 2.80, Ga 2.99, Ga 3.00"], "heights_over_the_clean_slab's_highest_atom_but_H_ang": [1.14, 0.72, 0.72, 1.15, 2.07], "largest_move_of_a_slab_atom_but_H_ang": 0.98, "bader_charge_e": 6.13, "atoms'_Hirshfeld_moments_muB": [0.0, 0.0, 0.0, 0.0, 0.0], "moment_of_the_cell_muB": 0.0, "highest_filled_and_lowest_empty_level_on_the_mesh_from_the_vacuum_eV": [-4.08, -3.18], "binding_within_the_cluster_lifted_off_and_frozen_eV": 1.18, "binding_of_that_frozen_cluster_to_the_slab_eV": 7.47, "distance_to_its_periodic_image_ang": 5.8, "atoms_from_its_middle_ang": ["Mg -1.69 2.73 -0.02", "Mg -1.87 -2.76 -0.44", "Mg 1.87 -2.76 -0.44", "Mg 1.69 2.72 -0.01", "Mg 0.00 0.08 0.91"], "nearest_slab_atoms_ang": ["Ga 2.00 -0.26 -1.29", "Ga -2.00 -0.26 -1.30", "As 0.00 -4.45 -1.25", "As 3.84 -4.42 -1.19", "As -3.84 -4.41 -1.19", "Ga -1.98 5.15 -1.13", "Ga 1.98 5.15 -1.13", "As 0.00 1.29 -1.62", "As -3.88 1.35 -1.16", "As 3.88 1.36 -1.16", "As 1.97 -1.62 -3.39", "As -1.96 -1.62 -3.39"]}, "heaped": {"shape": "three-dimensional", "raised_atoms": 1, "distances_between_neighbours_ang": [2.95, 2.99, 3.22, 3.27, 3.63, 3.8, 3.81], "each_atom's_nearest_in_the_slab_ang": ["Ga 2.67, As 2.72, As 2.76", "As 2.71, Ga 2.85", "As 4.27", "Ga 2.67, As 2.70, As 2.76", "Ga 2.72, As 2.78, As 2.78"], "heights_over_the_clean_slab's_highest_atom_but_H_ang": [0.88, 2.11, 3.61, 1.11, 1.06], "largest_move_of_a_slab_atom_but_H_ang": 0.97, "atoms'_Hirshfeld_moments_muB": [0.0, 0.1, -0.2, 0.2, -0.2], "moment_of_the_cell_muB": 0.0, "highest_filled_and_lowest_empty_level_on_the_mesh_from_the_vacuum_eV": [-3.76, -3.12], "binding_within_the_cluster_lifted_off_and_frozen_eV": 1.47, "binding_of_that_frozen_cluster_to_the_slab_eV": 5.7, "distance_to_its_periodic_image_ang": 5.9, "atoms_from_its_middle_ang": ["Mg 1.53 -1.65 -0.87", "Mg 0.10 1.02 0.35", "Mg -0.85 -1.38 1.86", "Mg 1.50 3.75 -0.64", "Mg -2.28 -1.75 -0.70"], "nearest_slab_atoms_ang": ["Ga 1.62 0.75 -2.04", "Ga 1.63 6.20 -1.72", "As -0.35 2.32 -1.98", "Ga -2.37 0.78 -1.71", "As 3.46 -3.34 -1.78", "As 3.53 2.30 -1.82", "As -0.37 -3.38 -1.88", "As -4.33 -3.25 -1.80", "Ga -2.42 -4.55 -2.47", "As 1.59 -0.63 -4.06"]}}, "lone_adatom": {"binding_against_the_free_atom_eV": {"r²SCAN+rVV10": 1.63, "PBEsol": 1.52, "rev-vdW-DF2": 1.29}, "in_r²SCAN+rVV10": {"each_atom's_nearest_in_the_slab_ang": ["Ga 2.59, As 2.75, As 2.75"], "heights_over_the_clean_slab's_highest_atom_but_H_ang": [0.79], "largest_move_of_a_slab_atom_but_H_ang": 0.73, "bader_charge_e": 1.38, "atoms'_Hirshfeld_moments_muB": [0.0], "moment_of_the_cell_muB": 0.0, "highest_filled_and_lowest_empty_level_on_the_mesh_from_the_vacuum_eV": [-4.75, -3.52]}}, "free_atom's_unpaired_electrons": {"r²SCAN+rVV10": 0.0, "PBEsol": 0.0, "rev-vdW-DF2": 0.0, "HSE06+D3(BJ)": 0.0}, "bulk_metal_cohesive_energy_eV": {"r²SCAN+rVV10": 1.82, "PBEsol": 1.72, "rev-vdW-DF2": 1.37}, "clean_slab_in_r²SCAN+rVV10": {"band_edges_from_the_vacuum_on_a_2x2_mesh_through_Gamma_eV": [-5.17, -4.16]}, "other_runs": "Those of the lone adatom, the clean slab and the other references are in this pair's record of two atoms, and each smaller cluster's in its own.", "notes_on_the_results": {"doubts": ["With 4 Mg a learned potential gave a lower structure that came too near its periodic image, such as an endless chain, so a larger cell may hold a lower and longer shape."]}, "run_times": ["relaxations with a learned potential, and not DFT, 5 runs (65 atoms): 1 to 26 s each on one shared H100.", "search for a cluster's structures on the learned potential PET-MAD-S v1.6.0 (65 atoms): 418 s on 8 vCPUs (AMD EPYC).", "search for a cluster's structures on the learned potential PET-OMat-S v1.0.0 (65 atoms): 490 s on 8 vCPUs (AMD EPYC).", "r²SCAN+rVV10 points of a first look at a cluster, in the DFT code, 7 runs (65 atoms): 11 to 19 s each on one H100.", "r²SCAN+rVV10 points of a first look at a cluster (first steps chosen on PET-MAD-S v1.6.0, corrected to them), in the DFT code, 8 runs (65 atoms): 18 to 45 s each on one H100.", "r²SCAN+rVV10 points of a first look at a cluster (first steps chosen on PET-OMat-S v1.0.0, corrected to them), in the DFT code, 5 runs (65 atoms): 18 to 21 s each on one H100.", "r²SCAN+rVV10 points that relax a cluster, in the DFT code (65 atoms): 12 s on one H100.", "r²SCAN+rVV10 points that relax a cluster (first steps chosen on PET-OMat-S v1.0.0, corrected to them), in the DFT code, 3 runs (65 atoms): 15 to 43 s each on one H100.", "r²SCAN+rVV10 points that relax a cluster (first steps chosen on PET-MAD-S v1.6.0, corrected to them), in the DFT code (65 atoms): 31 s on one H100.", "r²SCAN+rVV10 points that relax a cluster, with the search for lower states, in the DFT code (65 atoms): 20 s on one H100.", "r²SCAN+rVV10 points that relax a cluster, with the search for lower states (first steps chosen on PET-OMat-S v1.0.0, corrected to them), in the DFT code (65 atoms): 65 s on one H100.", "PBEsol points that relax a cluster, with the search for lower states, in the DFT code (65 atoms): 14 s on one H100.", "rev-vdW-DF2 points that relax a cluster, with the search for lower states, in the DFT code (65 atoms): 25 s on one H100.", "r²SCAN+rVV10 single points of a cluster lifted off its slab, with the search for lower states, in the DFT code, 2 runs (5 atoms): 12 to 14 s each on one H100.", "PBEsol points that relax a cluster, with the search for lower states (first steps chosen on PET-OMat-S v1.0.0, corrected to them), in the DFT code (65 atoms): 59 s on one H100.", "rev-vdW-DF2 points that relax a cluster, with the search for lower states (first steps chosen on PET-OMat-S v1.0.0, corrected to them), in the DFT code (65 atoms): 48 s on one H100."]}